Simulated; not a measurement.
{"series": "Thermal ALD from MoO2Br2 and SiCl4 and then H2", "what_changes": "the film or its face", "about": "These values are gathered from the members' own records, and the series may have further members that aren't given here. A pair of members is compared in the methods that have both. The methods disagree on it if two put it in opposite orders, each by more than any stated margin, and it's otherwise too close to tell if one is within that margin. Signs are counted likewise. A percentage is null where the mean size is within the margin. Agreement between methods doesn't show that they're right.", "quantities": [{"quantity": "the width of the film's window of self-limited growth up to 400 °C, in K (25 for each temperature in it)", "methods_and_checks": ["Our own mean-field simulations of thermal ALD on one face of the film, every 25 °C from 50 to 650 °C, with rate constants from plane-wave DFT: rev-vdW-DF2's structures and vibrations, and each functional's single points. Doses are 10 Pa of the precursor for 2 s and 100 Pa of each co-reactant for 10 s. optB88-vdW is close kin to rev-vdW-DF2, and RPBE has no dispersion, which can give a molecule a false barrier to landing. The model has only the film's own surface and buries free carbon only where a quantity says so, so it can miss the decomposition that ends a real window. It assumes that by-products never return, so that an uphill cycle can run, that a dose of Si or B limits itself, and that just one layer of a compound film can react in a cycle, and mixes freely. It also assumes that H and a co-reactant's own species don't crowd the precursor's, though in DFT's layers they do. Many windows rest on that, so a note gives rev-vdW-DF2's value with shared crowding where it differs. Each cycle has its own list of steps, whose choice can change a carbon-bearing precursor's growth hundreds of times, and decide whether there is any. A full layer can jam, since a step's products need their whole size in it, which can give a false lack of growth. Growth can be very sensitive to those sizes: making one residue 7% smaller cut one cycle's a hundredfold, and giving fragments that differ only in H their own sizes, in place of one, moved some onsets by over 200 K, in several functionals alike. Growth counts as the film's where it's near its composition, the precursor doesn't go on depositing with its residues, and no one foreign solid stays favoured, with over one atom a nm² of its foreign elements on the face, through all the doses (in unlimited growth, the precursor's) of the last cycle, or of most of the last ones where they swing. One usually is after some dose, so a real film may be impure. Growth doesn't count as self-limited where a longer dose of the precursor, or of a co-reactant with Al or Zn, was found to raise the deposit steeply, to several layers. All four functionals put every checked deposition from a halide, a carbonyl or RuO4 too far uphill, by about half of its enthalpy's mean size, so a lack of growth, or etching, may be false even where they agree. This model missed our pass mark against published processes (70% of each outcome right, and temperatures within 50 K, better than guessing their median and 75% in order). So did an earlier version, whose cases guided its changes. It ran at its own doses, on flat faces, and is fitted to no case, but wasn't built blind to any. Growth counted, self-limited or not, at any temperature that the paper tried, unless one foreign solid stayed favoured. The figures are rev-vdW-DF2's. Its new cases are too few for a pass. Of 6 processes that grew the metal, it grew it in 3, but all of those are just old cases with one more dose. In 6 that grew an oxide or a nitride, it grew no metal, but nothing else either. For 7 precursors, its temperatures of decomposition were a mean 219 K from the published ones (42% of the absolute temperature; +162 K with its sign), or 120 K (23%; +40 K) if their carbon can become graphite, against 85 K for guessing their median. Many of the published ones are only upper bounds, and one is disputed. On the old cases, which are no test of the changes, it grew the metal in 19 of the 24 that did (RPBE in 4, and rev-vdW-DF2 in 2 if every adsorbate crowds every other), and wrongly in 3 of the 11 that didn't. It was off by 78 K (16%; +58 K) in 18 lowest reported temperatures of growth, against 47 K for guessing, and by 267 K (50%; +255 K) in 8 of decomposition, or 126 K (24%; +37 K) with graphite, against 86 K. Temperatures outside 50 to 650 °C count as those ends, and without graphite 9 of the 15 precursors didn't decompose below 650 °C. Most of the processes that grew the metal burn the ligands of Ru, Rh or Ir, and none confirms the model's growth from a chloride, or of a silicide or an aluminide. The model also missed our pass mark on published processes for Co, Cu, Ni, Pt, W and four nitrides, with no silicide or aluminide among them. They were listed beforehand, but the model was then changed after runs on closely related cycles, and a few weren't calculated. In rev-vdW-DF2 it grew the metal in 13 of 15 that did (7 if every adsorbate crowds every other, and 4 in RPBE), though two of those were only a Cu precursor's own decomposition. The count stayed at 13 until more of nitrogen's steps were added, which made it 14, but that came after these results had been seen, so the gain is no test. It grew the metal in just 2 of 12 more that had been set aside as poorer tests. It grew a conducting nitride in 2 of 10 that did, and only from 450 °C. Of 28 that gave an oxide, another nitride or nothing, it wrongly grew the conductor in 11 (4 with that crowding), and nothing in 14. With O₂ or O₃ as the only co-reactant, all 12 processes of Co, Cu, Ni and W really gave oxides, but it gave the metal in 7. It was off by a mean 122 K (23% of the absolute temperature; +89 K with its sign) in 11 lowest reported temperatures of growth, most of all on the nitrides, against 79 K for guessing their median. In 11 temperatures of decomposition, many only bounds and none on Cu or Ni, it was off by 264 K (51%; +264 K), or 135 K (26%; +84 K) with graphite, against 66 K. Those figures count as 650 °C the 2 that didn't grow below that, and the 7 that didn't decompose (1 with graphite)."], "members": [{"member": "Mo₃Si(110)", "note": "SiO leaves as fast as its vapour pressure in the model allows at 550 to 650 °C in rev-vdW-DF2; 575 to 650 °C in optB88-vdW; 425 °C in RPBE. That rate is an upper bound, and the pressure can be several powers of ten off, so any etching, onset or end of growth there is unsure. In rev-vdW-DF2 at 300 to 400 °C a dose converts or removes nearly all of the main solid in the one layer within reach, so with a deeper reach it might go on. Near or below the simulated amounts of O*, DFT's layers rebuild the face or react, so their saturation is unsure, and a real face may go on reacting.", "rev-vdW-DF2": 0.0, "r²SCAN+rVV10": 0.0, "optB88-vdW": 0.0, "RPBE": 0.0}, {"member": "Mo₅Si₃(110)", "note": "MoOBr2 or SiO leaves as fast as its vapour pressure in the model allows at 550 to 600 °C in rev-vdW-DF2; 375 °C in r²SCAN+rVV10; 550 to 625 °C in optB88-vdW. That rate is an upper bound, and the pressure can be several powers of ten off, so any etching, onset or end of growth there is unsure. Near or below the simulated amounts of O*, DFT's layers rebuild the face or react, so their saturation is unsure, and a real face may go on reacting.", "rev-vdW-DF2": 0.0, "r²SCAN+rVV10": 0.0, "optB88-vdW": 0.0, "RPBE": 0.0}, {"member": "hexagonal MoSi₂(10-11)", "note": "MoOBr3 or SiO leaves as fast as its vapour pressure in the model allows at 550 to 625 °C in rev-vdW-DF2; 75 and 550 to 600 °C in optB88-vdW. That rate is an upper bound, and the pressure can be several powers of ten off, so any etching, onset or end of growth there is unsure. Near or below the simulated amounts of O*, DFT's layers rebuild the face or react, so their saturation is unsure, and a real face may go on reacting.", "rev-vdW-DF2": 0.0, "r²SCAN+rVV10": 0.0, "optB88-vdW": 0.0, "RPBE": 0.0}, {"member": "tetragonal MoSi₂(110)", "note": "MoO2Br or MoOBr2 or MoOBr3 or SiO leaves as fast as its vapour pressure in the model allows at 550 to 650 °C in rev-vdW-DF2; 375 °C in r²SCAN+rVV10; 75, 500 and 550 to 650 °C in optB88-vdW; 425 to 525 °C in RPBE. That rate is an upper bound, and the pressure can be several powers of ten off, so any etching, onset or end of growth there is unsure. Up to 400 °C the film is etched as MoO2Cl2 in only some functionals (350 to 400 °C in RPBE), so that may be their error.", "rev-vdW-DF2": 0.0, "r²SCAN+rVV10": 0.0, "optB88-vdW": 0.0, "RPBE": 0.0}, {"member": "tetragonal MoSi₂(112)", "note": "SiO leaves as fast as its vapour pressure in the model allows at 550 to 625 °C in rev-vdW-DF2; 550 to 625 °C in optB88-vdW; 450 °C in RPBE. That rate is an upper bound, and the pressure can be several powers of ten off, so any etching, onset or end of growth there is unsure. Near or below the simulated amounts of O*, DFT's layers rebuild the face or react, so their saturation is unsure, and a real face may go on reacting.", "rev-vdW-DF2": 0.0, "r²SCAN+rVV10": 0.0, "optB88-vdW": 0.0, "RPBE": 0.0}], "agreement": {"margin": 25.0, "all methods but RPBE": {"on_each_member's_sign": {"agree": 0, "disagree": 0, "too_close_to_tell": 5}, "on_each_pair's_order": {"agree": 0, "disagree": 0, "too_close_to_tell": 10}}, "all methods": {"on_each_member's_sign": {"agree": 0, "disagree": 0, "too_close_to_tell": 5}, "on_each_pair's_order": {"agree": 0, "disagree": 0, "too_close_to_tell": 10}}, "r²SCAN+rVV10 against rev-vdW-DF2": {"on_each_member's_sign": {"agree": 0, "disagree": 0, "too_close_to_tell": 5}, "on_each_pair's_order": {"agree": 0, "disagree": 0, "too_close_to_tell": 10}, "mean_difference": 0.0, "mean_absolute_difference_as_percent_of_the_mean_size": null, "mean_absolute_difference_in_changes_between_members_as_percent_of_their_mean_size": null}, "optB88-vdW against rev-vdW-DF2": {"on_each_member's_sign": {"agree": 0, "disagree": 0, "too_close_to_tell": 5}, "on_each_pair's_order": {"agree": 0, "disagree": 0, "too_close_to_tell": 10}, "mean_difference": 0.0, "mean_absolute_difference_as_percent_of_the_mean_size": null, "mean_absolute_difference_in_changes_between_members_as_percent_of_their_mean_size": null}, "RPBE against rev-vdW-DF2": {"on_each_member's_sign": {"agree": 0, "disagree": 0, "too_close_to_tell": 5}, "on_each_pair's_order": {"agree": 0, "disagree": 0, "too_close_to_tell": 10}, "mean_difference": 0.0, "mean_absolute_difference_as_percent_of_the_mean_size": null, "mean_absolute_difference_in_changes_between_members_as_percent_of_their_mean_size": null}}}]}